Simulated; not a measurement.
{"material": "Fm-3m ZrN(100) on Fm-3m CaTe(100)", "family": "metals on semiconductors and insulators", "design": {"substrate": "CaTe", "film": "ZrN", "fit": 1}, "method": "One abrupt interface between two stoichiometric slabs in vacuum, at 0 K, with the film strained to the substrate. Indices are on the axes of each space group's standard setting. Each crystal was relaxed beforehand in r²SCAN+rVV10 in VASP. The learned potential PET-MAD ranked its faces and endings, and with D3 chose the arrangement, and but for magnetic metals and some other magnets set the film's thinning and inner displacements and each slab's far face, which DFT holds as they are. r²SCAN+rVV10 in our DFT code (PAW, 480 eV, dipole correction) relaxed up to 6 Å on each side of the interface, and the same atoms of each slab alone, for up to three pairs of endings. The values are those of the pair with the highest work of separation less the cost of its two cuts, which is the potential's less what the bare slabs gain in DFT. Band edges are those of the unstrained bulk crystals in HSE06, plus any spin–orbit shift from r²SCAN in VASP, lined up by the atoms' potentials in each slab's middle, and followed to the interface along any field there.", "check_against_measurements": {"summary": "The barriers were compared with published measurements on 249 pairs, whatever face was measured and with a pair's two barriers related by its measured gap, and were 0.45 eV off for electrons and 0.53 for holes (root mean square), with the largest misses on wide gaps. Their differences between two substrates under one metal beat predicting none, though for electrons only narrowly without the gaps of over 5 eV, but those between two metals on one substrate didn't: they were 0.44 eV off against 0.38, though 70% of those measured at 0.2 eV or more had the right sign. The works were compared with those of 62 pairs, mostly from liquid drops on ceramics or glass and then raised by 28% (the median by which the solid metals' calculated surface energies exceed their liquids' measured surface tensions), and were 0.76 J/m² too high on average, most of all on nitrides, SiC and diamond, and their differences were worse than predicting none (1.04 against 0.54 J/m²). The dipole is unchecked. Where two metals' barriers were calculated to differ by 0.65 eV or more, the measured difference was typically a third of that, so a ranking of metals is the calculation's, and may not hold in real contacts. The 25 electron barriers that were calculated at 0.6 eV or less, with 1.5 eV or more for holes, were 0.5 eV too low on average. About a fifth of the library was added after this comparison: most of its magnets, ordered alloys and semimetals, every crystal of over 24 atoms, and those with Pr, Nd or a noble gas. Eleven electron barriers with those metals, seven of them Cr's, were then 0.77 eV off, or 0.43 without Cr on BN, which was 2.2 eV too low. Three more were stopped unfinished.", "properties": {"electron barrier": {"bar": "missed, with an error in a change of substrate of 0.63 eV, against a bar of 0.40 and 1.31 for predicting no change", "least_change_taken_as_resolved": "0.65 eV"}, "hole barrier": {"bar": "missed, with an error in a change of substrate of 0.80 eV, against a bar of 0.40 and 1.71 for predicting no change", "least_change_taken_as_resolved": "0.8 eV"}}, "failed": {"a barrier's change between two metals on one substrate": "an error of 0.44 eV, against a bar of 0.40 and 0.38 for predicting no change", "work of separation": "an error in a change of 1.04 J/m², against a bar of 0.45 and 0.54 for predicting no change"}}, "known_limit": "Against measurements of liquid metals on crystals with a gap, this method's works of separation did worse than predicting no change. They are those of ideal, clean faces, and can be many times the measured ones, above all on diamond, SiC and nitrides. Our DFT code often warns that a k-mesh, which is shifted off Γ, lacks the crystal's symmetry. For 107 bulk crystals with that warning, the HSE06 gaps were within 0.1 eV of VASP's. Its effect on the slabs is untested.", "warnings": ["Nothing tests how far the two crystals would react in time, or whether this interface could be grown. Other faces, endings or oxygen contents can give very different values."], "caution": "Some of these results are doubtful; see the notes after them.", "substrate": {"formula": "CaTe", "space_group": "Fm-3m", "lattice_lengths_A": [6.36, 6.36, 6.36], "face": "(100)", "cells_in_the_ending": 1, "outer_planes_before_relaxing": "CaTe, CaTe at 3.2 Å", "on_the_relaxed_bare_face": "each element's outermost atom lies at a depth of 0.0 Å for Te and 0.2 Å for Ca", "hse06_gap_eV": 2.02, "r2scan_rvv10_gap_without_spin_orbit_coupling_eV": 1.9, "spin_orbit_coupling_included": true, "bare_ionisation_energy_eV": 4.67, "bare_electron_affinity_eV": 2.65}, "film": {"formula": "ZrN", "space_group": "Fm-3m", "lattice_lengths_A": [4.58, 4.58, 4.58], "face": "(100)", "cells_in_the_ending": 1, "outer_planes_before_relaxing": "ZrN, ZrN at 2.3 Å", "on_the_relaxed_bare_face": "each element's outermost atom lies at a depth of 0.0 Å for N and 0.2 Å for Zr", "note": "The lattice lengths are the unstrained crystal's, and the bare levels the strained film's.", "bare_work_function_eV": 2.09}, "fit": "2 cells of ZrN(100) on 1 of CaTe(100), with [010] along [011], in 20.2 Å² and 36 atoms; the film is strained by −1.8% and −1.8% in the plane and +0.8% along its normal", "values": {"electron_barrier_eV": 0.04, "hole_barrier_eV": 1.98, "work_of_separation_J_per_m2": 0.59, "shortest_distance_across_A": 3.21, "interface_dipole_eV": -0.6}, "standard_errors": {"electron_barrier_eV": 0.2, "hole_barrier_eV": 0.2, "interface_dipole_eV": 0.2}, "definitions": {"electron_barrier_eV": "The substrate's conduction edge less the Fermi level.", "hole_barrier_eV": "The Fermi level less the substrate's valence edge.", "work_of_separation_J_per_m2": "The energy to part the interface into two relaxed slabs, with the film still strained.", "shortest_distance_across_A": "The shortest distance between an atom of the substrate and one of the film.", "interface_dipole_eV": "How far joining raises the film's levels against the substrate's, from where a common vacuum level puts them.", "standard_errors": "Rough allowances for tied endings, a field in a slab, charge in r²SCAN's bands or a semimetal's gap on the k-mesh. They aren't statistical, and leave out the method's own error."}, "search": ["the learned potential PET-MAD, with D3's dispersion, relaxed 32 placings, and has a work of separation of 0.73 J/m² for this one", "CaTe ends, before relaxing and in one cell of its face, in CaTe, CaTe at 3.2 Å", "ZrN ends, before relaxing and in one cell of its face, in ZrN, ZrN at 2.3 Å"], "other_endings": [], "bonding": "shortest distance across 3.21 Å (Zr–Te, the film's atom first); contacts within 1.17 times their covalent radii and 0.7 Å of both atoms' shortest: Zr–Te 4.9 per nm² at 3.21 Å, Zr–Ca 4.9 per nm² at 3.60 Å", "structure": {"cell_A": [[4.497, 0.0, 0.0], [0.0, 4.497, 0.0], [0.0, 0.0, 44.8]], "symbols": "Ca Te Ca Te Ca Te Ca Te Ca Te Ca Te Zr N Zr N Zr N Zr N Zr N Zr N Zr N Zr N Zr N Zr N Zr N Zr N", "substrate_atoms": 12, "positions_from_the_learned_potential_A": [[2.25, 2.25, 7.07], [0.0, 4.5, 6.91], [0.01, 0.0, 10.11], [2.25, 2.25, 10.16], [2.25, 2.25, 13.32], [0.0, 0.0, 13.32], [0.0, 0.0, 16.5], [2.25, 2.25, 16.5], [2.24, 2.25, 19.66], [4.49, 0.0, 19.67], [4.49, 0.0, 22.71], [2.24, 2.25, 22.99], [2.19, 0.03, 37.67], [4.43, 0.03, 37.89], [2.18, 2.28, 35.47], [2.19, 0.03, 35.51], [2.19, 0.03, 33.19], [4.44, 0.03, 33.19], [2.19, 2.28, 30.88], [2.19, 0.03, 30.88], [2.19, 0.03, 28.59], [2.19, 2.28, 28.54], [2.19, 2.28, 26.27], [2.19, 0.03, 26.23], [4.43, 2.28, 37.67], [2.19, 2.28, 37.89], [4.43, 0.03, 35.47], [4.43, 2.28, 35.51], [4.44, 2.28, 33.19], [2.19, 2.28, 33.19], [4.44, 0.03, 30.88], [4.44, 2.28, 30.88], [4.43, 2.28, 28.59], [4.43, 0.03, 28.55], [4.43, 0.03, 26.41], [4.44, 2.28, 26.23]], "relaxed_positions_A": [[2.25, 2.25, 7.07], [0.0, 4.5, 6.91], [0.01, 0.0, 10.11], [2.25, 2.25, 10.16], [2.25, 2.25, 13.32], [0.0, 0.0, 13.32], [0.0, 0.0, 16.5], [2.25, 2.25, 16.5], [2.25, 2.25, 19.69], [4.5, -0.0, 19.66], [4.51, -0.01, 22.73], [2.26, 2.24, 22.97], [2.18, 0.03, 37.65], [4.43, 0.03, 37.87], [2.18, 2.28, 35.45], [2.18, 0.03, 35.48], [2.18, 0.03, 33.16], [4.43, 0.03, 33.16], [2.18, 2.28, 30.85], [2.18, 0.03, 30.85], [2.18, 0.03, 28.58], [2.18, 2.28, 28.42], [2.18, 2.28, 26.18], [2.18, 0.03, 26.24], [4.43, 2.28, 37.65], [2.18, 2.28, 37.87], [4.43, 0.03, 35.45], [4.43, 2.28, 35.48], [4.43, 2.28, 33.16], [2.18, 2.28, 33.16], [4.43, 0.03, 30.85], [4.43, 2.28, 30.85], [4.43, 2.28, 28.58], [4.43, 0.03, 28.46], [4.43, 0.03, 26.33], [4.43, 2.28, 26.24]], "largest_force_eV_per_A": 0.019}, "notes_on_the_results": {"warnings": ["The Fermi level has reached r²SCAN's own conduction band, whose carriers hold it back, so the barriers are less sure. The edges are read just behind the relaxed atoms."]}, "run_times": ["structure search with the learned potential PET-MAD and D3 (36 atoms): 114 s on 16 vCPUs (AMD EPYC).", "r²SCAN+rVV10 potentials and edges of a bulk crystal in our DFT code (2 atoms): 4 s on 16 vCPUs (AMD EPYC).", "HSE06 band edges of a bulk crystal in our DFT code (2 atoms): 4 s on 16 vCPUs (AMD EPYC).", "r²SCAN+rVV10 relaxation of a slab in our DFT code, 3 runs (12 to 36 atoms): 11 to 88 s each on 16 vCPUs (AMD EPYC).", "r²SCAN+rVV10 single point of a slab in our DFT code, 3 runs (12 to 36 atoms): 11 to 66 s each on 16 vCPUs (AMD EPYC)."]}